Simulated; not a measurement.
{"property": "local vibrational modes of a defect", "host": "silicon", "formula": "Si", "defect": "B on a site of Si paired with an interstitial Mn", "symbol": "B_Si–Mn_i", "charge": "0", "space_group_of_the_host": "Fd-3m", "series": ["Local modes of B on a site of Si paired with another defect, in silicon", "Local modes of B_Si–Mn_i in silicon, by charge", "Local modes of B_Si–Mn_i(0) across hosts"], "method": "Every value is calculated by DFT, and not measured, in the plane-wave PAW program VASP 6.6.1, and is in the meta-GGA r²SCAN unless it's under another method's name. The cell has 216 sites, on the lattice of r²SCAN in our DFT code, with one mean-value k-point, a cutoff of 500 eV and the PAW files B_GW, Mn_pv and Si. Each run began with a rough one in PBEsol. The form and spin that it starts from were the lowest at this charge in HSE06, in a search of many sites, shapes and spins in our DFT code, on an earlier build, in which this charge is stable for some Fermi levels. That leaves out states whose carrier spreads into the host's bands. Such a search misses a lower form in about 4% of cases. r²SCAN relaxed that start, and moved the light atom (B#1) by ±0.02 Å along three axes. The other force constants began as the perfect supercell's in r²SCAN, with guessed springs for new bonds. Those that a local mode needs were then calculated, by further moves along it, until at least 95% of it lay along calculated moves. That analysis is by our own code. To compare methods, r²SCAN, the screened hybrid HSE06 and the GGAs PBEsol and RPBE were each set to relax the defect in a cell of 64 sites with one k-point, and to move it there along the highest of those modes, up to three (only the highest of a degenerate set), allowing for a small change in their shape. All keep that one lattice. Each method's own would change its values. There is no dispersion term, spin–orbit coupling, temperature or zero-point expansion of the lattice.", "lab_check": "For modes of heavier atoms, r²SCAN passed a check against 45 measured lines in semiconductors, with none in an oxide. It found no mode for one. Its harmonic values of the rest were 2.0% off on average and 9% at worst, and its changes between defects in one host were 8% off, with the right sign in 269 of the 270 that were over 3%. HSE06 was about 2% off, and PBEsol and RPBE 3 to 4% too low. Over both H and heavier atoms, 45 isotope shifts were 4.6% off. Most of the measured lines were read in abstracts, reviews and tables, and no mode in a gap of the host's bands was among them.", "known_error": "In four defects in silicon, a 2×2×2 k-mesh changed the local modes in this cell by at most 1.3%. But it changed the two of H beside Pt by 6% and 25%, and H beside Ag didn't converge on it, so a defect with a deep level and a soft bond can be much further off. Harder PAW files at 950 eV changed 115 defects' modes by 0.5% on average and 7% at most. Moving every atom changed three defects' by at most 0.2%. A mode near a band's edge can count as local in one cell and not in another, and one can be missed if it's weakly localised, above all in a gap, or if it lies mostly on a displaced neighbour. Under 1,000 cm⁻¹ HSE06's values, which come from its forces, are now and then rough. ", "definitions": "A local mode here lies outside the perfect crystal's phonon bands (over 1% above their top, or in a gap and 2.5% clear of them), and has at least 30% of its kinetic energy on the light atoms and their neighbours. The defect's other atoms may have modes of their own, which are given apart, and only where they were calculated and lie over 2% above the bands. The point group is that of the atoms within about 3 Å of the defect, to 0.05 Å. Modes that it makes degenerate are given as one, at their mean, since the cell's shape and its k-points can split them, and can lower the point group too. Wavenumbers are harmonic unless they're called anharmonic, and are for each element's commonest isotope. Whether a mode shows in infrared absorption or Raman scattering isn't calculated. A light atom's force constants and own wavenumbers are with every other atom held, along its three principal axes, and aren't lines of a spectrum. Its quartiles are those of the wavenumbers among which its kinetic energy along that axis is shared once all atoms move. Inside the host's bands these are rough, since they rest mostly on the perfect crystal's force constants, and are no sharp lines. A small v is a vacancy.", "notes": ["HSE06 has no value for a mode that may mix strongly with others in that method, or that it found unstable.", "RPBE has no value for a mode that may mix strongly with others in that method, or that it found unstable."], "structure_in_r²SCAN": {"shape": "One B lies on a 4-fold site of Si, with 4 Si at 2.08 to 2.15 Å and 1 Mn at 2.22 Å. One Mn lies between the sites, with 1 B at 2.22 Å and 9 Si at 2.41 to 2.83 Å. Those two atoms are 2.22 Å apart.", "point_group": "Cs, but within 0.15 Å of C3v", "atoms_Å": {"B#1": "0.000 0.000 0.000", "Si#2": "1.207 -1.191 -1.205", "Si#3": "-1.196 -1.297 1.197", "Si#4": "-1.204 1.237 -1.282", "Si#5": "1.282 1.239 1.205", "Mn#6": "-1.269 1.312 1.271"}, "largest_force_left_eV/Å": 0.01}, "electrons_in_r²SCAN": {"net_spin_μB": 4, "moments_in_the_atoms'_spheres_μB": {"Mn#6": 3.3}, "least_gap_within_one_spin_at_the_k_point_eV": 0.37, "energies_of_other_net_spins_above_it_unrelaxed_with_64_sites_and_one_k_point_eV": {"2 μB": 0.79, "6 μB": 0.58}}, "top_of_the_host's_phonon_bands_in_r²SCAN": "519 cm⁻¹, from the force constants of a perfect cell of 216 sites.", "local_modes": [{"r²SCAN_wavenumber_cm⁻¹": 656, "degeneracy": 1, "lies": "26% above the host's phonon bands", "shares_of_its_kinetic_energy": {"B#1": 0.87, "Si#2": 0.1}, "moves_for_a_longest_of_1": {"B#1": "-0.60 0.54 0.59", "Si#2": "0.12 -0.12 -0.12", "Si#3": "0.04 0.01 -0.04"}, "changes_of_bonds_with_those_moves": {"B#1–Si#2": 1.21, "B#1–Si#3": -0.4, "B#1–Si#4": -0.33, "B#1–Si#5": -0.32, "B#1–Mn#6": -1.05}, "direction_of_B#1's_move": "3° from a ⟨111⟩ direction", "isotopes_in_r²SCAN": [{"change": "¹⁰B in place of ¹¹B at B#1", "wavenumber_cm⁻¹": 684, "shift_cm⁻¹": 27.8}, {"change": "³⁰Si in place of ²⁸Si at Si#2", "wavenumber_cm⁻¹": 654, "shift_cm⁻¹": -2.2}], "by_method_with_64_sites_and_one_k_point_cm⁻¹": {"r²SCAN": 655, "HSE06": 670, "PBEsol": 648, "RPBE": 651}, "methods'_range_as_%_of_their_mean": 3.5}, {"r²SCAN_wavenumber_cm⁻¹": 534, "degeneracy": 1, "lies": "3% above the host's phonon bands", "shares_of_its_kinetic_energy": {"B#1": 0.63, "Si#3": 0.15, "Si#4": 0.06, "Si#5": 0.05}, "moves_for_a_longest_of_1": {"B#1": "0.33 0.84 -0.42", "Si#2": "-0.01 -0.07 0.02", "Si#3": "-0.10 -0.26 0.11", "Si#4": "0.00 -0.12 0.15", "Si#5": "-0.13 -0.11 0.02"}, "changes_of_bonds_with_those_moves": {"B#1–Si#3": 1.21, "B#1–Si#4": -0.71, "B#1–Si#5": -0.58}, "direction_of_B#1's_move": "23° from a ⟨111⟩ direction", "isotopes_in_r²SCAN": [{"change": "¹⁰B in place of ¹¹B at B#1", "wavenumber_cm⁻¹": 552, "shift_cm⁻¹": 17.5}, {"change": "³⁰Si in place of ²⁸Si at Si#3", "wavenumber_cm⁻¹": 532, "shift_cm⁻¹": -2.4}], "note": "In a cell of 64 sites with one k-point it changed its shape, or by over 6%, so its value is less sure, and the methods aren't compared on it."}, {"r²SCAN_wavenumber_cm⁻¹": 529, "degeneracy": 1, "lies": "2% above the host's phonon bands", "shares_of_its_kinetic_energy": {"B#1": 0.5, "Si#5": 0.09, "Si#4": 0.09, "Si#3": 0.03}, "moves_for_a_longest_of_1": {"B#1": "-0.72 -0.03 -0.69", "Si#2": "0.08 0.01 0.08", "Si#3": "0.10 0.02 0.10", "Si#4": "0.12 -0.06 0.22", "Si#5": "0.23 0.07 0.11"}, "changes_of_bonds_with_those_moves": {"B#1–Si#4": -1.03, "B#1–Si#5": 1.08}, "direction_of_B#1's_move": "2° from a ⟨110⟩ direction", "isotopes_in_r²SCAN": [{"change": "¹⁰B in place of ¹¹B at B#1", "wavenumber_cm⁻¹": 545, "shift_cm⁻¹": 16.0}], "note": "In a cell of 64 sites with one k-point it changed its shape, or by over 6%, so its value is less sure, and the methods aren't compared on it."}], "light_atoms_in_r²SCAN": [{"atom": "B#1", "neighbours_Å": {"Si#2": 2.08, "Si#3": 2.132, "Si#4": 2.151, "Si#5": 2.152, "Mn#6": 2.224}, "principal_axes": [{"axis": "-0.60 0.54 0.59", "force_constant_eV/Å²": 15.5, "own_wavenumber_cm⁻¹": 619, "quartiles_cm⁻¹": [660, 660, 660]}, {"axis": "-0.35 -0.84 0.42", "force_constant_eV/Å²": 9.25, "own_wavenumber_cm⁻¹": 478, "quartiles_cm⁻¹": [440, 530, 530]}, {"axis": "0.72 0.04 0.69", "force_constant_eV/Å²": 9.0, "own_wavenumber_cm⁻¹": 472, "quartiles_cm⁻¹": [420, 530, 530]}]}], "bonds_by_method_with_64_sites_and_one_k_point_Å": {"mean from B#1 to Si#2, Si#3, Si#4 and Si#5": {"r²SCAN": 2.137, "HSE06": 2.138, "PBEsol": 2.114, "RPBE": 2.125}}, "host_crystal": {"primitive_cell_Å": ["0.0000 2.7221 -2.7221", "-2.7221 -2.7221 0.0000", "0.0000 2.7221 2.7221"], "supercell_matrices": {"216 sites": [[-3, -6, -3], [-3, 0, 3], [-3, 0, -3]], "64 sites": [[-2, -4, -2], [-2, 0, 2], [-2, 0, -2]]}}, "run_times": ["r²SCAN relaxation, force constants and local modes, in VASP, in the main cell (217 atoms): 23,716 s on 32 vCPUs (AMD EPYC).", "r²SCAN relaxation and displacements, in VASP, in the small cell (65 atoms): 719 s on 16 vCPUs (AMD EPYC).", "HSE06 relaxation and displacements, in VASP, in the small cell (65 atoms): 3,551 s on 32 vCPUs (AMD EPYC).", "PBEsol relaxation and displacements, in VASP, in the small cell (65 atoms): 310 s on 16 vCPUs (AMD EPYC).", "RPBE relaxation and displacements, in VASP, in the small cell (65 atoms): 293 s on 16 vCPUs (AMD EPYC).", "r²SCAN single point at another spin, in VASP, in the small cell, 2 runs (65 atoms): 114 to 288 s each on 16 vCPUs (AMD EPYC)."]}